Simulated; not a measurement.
{"reaction": "AlF3 + N2H4 → Al(NH2NH)F2 + HF", "what": "Protolysis in the gas: the NH2NH of N2H4 takes the place of F on Al, and that leaves with its H.", "about": "One reaction of two uncharged molecules in the gas. The first is a precursor for atomic layer or chemical vapour deposition, a fragment of one or the product of its earlier exchanges, and the other a co-reactant, etchant, by-product or radical that it may meet. Such reactions run where doses overlap, and are only analogues of those on a surface. The reaction was listed by rule, so the same pair may react faster in another way, and its molecules may never have been made. Each is taken as a monomer, though some, such as BH3 and many of Al's, dimerise. Formulas show which atoms are joined, and no multiple bonds.", "method": {"program": "PySCF 2.15.1, in Gaussian basis sets with density fitting. Elements beyond Kr have scalar-relativistic core potentials, and lighter ones no relativity.", "search": "The learned potential OrbMol-v2 searched each molecule's shapes, conformers and spins. It sought the path from random guesses with the bonds half made, and by drawing the free molecules together, and followed each saddle down on both sides. Isomers of one complex are taken to interconvert freely.", "structures": "The lowest few forms of each molecule and the lowest path's saddles were relaxed in ωB97X-D3(BJ), in def2-TZVP with def2-SVP on C and H. So were that path's intermediates, and the reactants' complex and the deepest one where the potential binds them by over 34 kJ/mol, in one whole spin. That functional also gave the harmonic vibrations (by finite differences), the dipoles, the Mayer bond orders and the Hirshfeld charges, whose free atoms are spherical, spin-restricted Hartree–Fock ones.", "energies": "Single points on those structures in def2-TZVPD, with no counterpoise correction. ωB97M-V is the main method, and each molecule has the spin that is lowest in it. Open shells are unrestricted, and so is a singlet saddle, pair's complex or molecule with a partly filled d shell, where ωB97X-D3(BJ) finds that lower. Those states were tested for stability only in that functional, from which the others start. The d⁰ molecules of Cr, Ru and Os were tested too, unless a doubt says otherwise, but are taken as open shells only where all four functionals prefer that by 8 kJ/mol or more, since exact exchange favours it. Other singlet molecules are restricted and untested. r²SCAN has no exact exchange, and usually puts barriers too low. Spin–orbit coupling is left out, but for the levels of free O, OH and halogen atoms, which are from separate first-order PBE0 runs in our DFT code.", "CCSD(T)": "On restricted Hartree–Fock orbitals with a frozen core, in def2-TZVPP, plus MP2's change on going to def2-QZVPP. It isn't extrapolated to a complete basis. Transition metals' outer s and p shells, and the d shells of Ga to Br and In to I, are correlated in these valence bases with no counterpoise correction, which overbinds their saddles and complexes (by up to 26 kJ/mol, or 39%, in a few tests in MP2).", "thermal_terms": "Ideal gases at 1 bar, of rigid rotors with unscaled harmonic vibrations, each in one conformer. The entropy of modes under about 100 cm⁻¹ is damped by Grimme's formula. All the methods share these terms.", "rates": "Transition-state theory from the free reactants over each saddle, with Eckart's tunnelling. That is in series with their meeting, as hard spheres 5 Å across, and with the products' parting, by detailed balance with such a meeting (or for a single product, with its falling apart at kT/h). They're forward rates, in the limit of high pressure, with any complex in a steady state. An error of 10 kJ/mol changes one eightfold at 300 °C. The shared entropies' error can be tenfold too, and isn't in the spread."}, "known_errors": ["Against measurements on small molecules, ωB97M-V missed three of our five marks. Its reaction enthalpies are off by 7 kJ/mol on average (8%) in 27 cases with no transition metal, which passed, and by 20 (24%) in 14 with one, which missed. Its 16 rates of abstraction are off threefold on average, which passed. Its 12 other rates are off twentyfold, and their changes between like cases by 106%, which missed. The worst are its only two of transition metals: Ti(NMe2)4 with NH3 is ten million times too slow, for no known reason, and Fe(CO)4 with H2, which changes spin, 20,000 times too fast. Its 20 activation energies are off by 7 kJ/mol (42%), which missed. In that order CCSD(T), which lacks that Ti case, is off by 6%, 16%, elevenfold, eightfold and 21%. Four more cases have no calculated rate. Nearly all the rates are of silanes and germanes, and none is of Mo, W, Ru, Rh or Ir, nor of an exchange between centres, a silylation, an addition to an oxo or a transfer of O.", "In 47 random cases with a rate, most of them small, a separate search from other random starts gave one over ten times higher in 1 (2%), by 300,000 times, and over ten times lower in 2.", "DFT refines only the potential's lowest saddle for a stage, unless that fails. "], "molecules": {"AlF3": {"spin": "singlet", "reacting_bonds": ["Al–F 1.64 Å, order 1.15"], "charges_e": ["Al +0.86"], "dipole_D": 0.0, "symmetry_number": 6}, "N2H4": {"spin": "singlet", "reacting_bonds": ["H–N 1.02 Å, order 0.99"], "dipole_D": 2.04, "symmetry_number": 2}, "Al(NH2NH)F2": {"spin": "singlet", "reacting_bonds": ["Al–N 1.79 Å, order 0.95; summed over that group's 2 donor atoms, 1.49"], "charges_e": ["Al +0.66"], "dipole_D": 4.72, "symmetry_number": 1}, "HF": {"spin": "singlet", "reacting_bonds": ["H–F 0.93 Å, order 0.97"], "dipole_D": 1.9, "symmetry_number": 1}}, "reaction_enthalpy_at_298_K_kJ_mol": {"ωB97M-V": 64.0, "PW6B95-D3(BJ)": 62.7, "PBE0-D3(BJ)": 61.4, "r²SCAN-D4": 62.7, "CCSD(T)": 66.0, "range": "4.6 kJ/mol, 7% of their mean size", "signs": "agree"}, "of_which_zero_point_kJ_mol": -8.2, "reaction_entropy_at_298_K_J_mol_K": -8.9, "ωB97M-V_reaction_free_energy_at_1_bar_kJ_mol": {"100 °C": 67.3, "200 °C": 67.8, "300 °C": 68.1, "400 °C": 68.2}, "paths": [{"whole_spin": "singlet", "tries": 72, "path": "The lowest found. A lower one may exist.", "stages": [{"no_barrier": "On the potential the free products can fall together into the reactants' complex with no barrier. ωB97X-D3(BJ) single points at 18 places on that approach, from +22 to -260 kJ/mol over those molecules in their lowest spins, show none over 4 kJ/mol, though one between two of them wouldn't show, and that functional and basis tend to bind more than ωB97M-V does."}], "lowest_complexes_found": [{"what": "the reactants' complex", "enthalpy_over_the_free_reactants_at_298_K_kJ_mol": {"ωB97M-V": -169.2, "PW6B95-D3(BJ)": -168.4, "PBE0-D3(BJ)": -171.2, "r²SCAN-D4": -174.7, "range": "6.3 kJ/mol, 4% of their mean size", "signs": "agree"}, "entropy_at_298_K_J_mol_K": -145.5, "parting": ["Al–F 1.67 Å, order 1.02", "H–N 1.02 Å, order 0.97"], "forming": ["Al–N 2.00 Å, order 0.60; summed over that group's 2 donor atoms, 0.63", "H–F 2.20 Å, order 0.03"], "charge_on_the_first_reactants_atoms_e": -0.35}]}], "rates": {"no_saddle": "The methods enter only by the reaction's free energy, so their agreement says nothing of the rate's error.", "°C": [100, 200, 300, 400], "log10_rate_constant_cm3_per_molecule_and_s": {"ωB97M-V": [-18.7, -16.7, -15.4, -14.4], "PW6B95-D3(BJ)": [-18.5, -16.6, -15.3, -14.3], "PBE0-D3(BJ)": [-18.3, -16.4, -15.1, -14.2], "r²SCAN-D4": [-18.5, -16.6, -15.3, -14.3], "CCSD(T)": [-19.0, -16.9, -15.6, -14.6], "range": [0.7, 0.5, 0.5, 0.4]}, "ωB97M-V_log10_chance_per_collision": [-9.3, -7.4, -6.1, -5.2], "ωB97M-V_limited_at_300_°C_by": "the products' parting, so this is only a ceiling, and the need to line up can make the real rate far lower"}, "doubts": ["Some of these results are doubtful; see the notes after them."], "notes_on_the_results": {"doubts": ["At 100 °C and 1 bar a complex's free energy in ωB97M-V is 115 kJ/mol under both the free reactants' and the products'. So once collisions have cooled it the pair can be held there, and the products may come far more slowly than this rate, which counts only free reactants."]}, "run_times": ["search over shapes, conformers and spins, with the learned potential OrbMol-v2, 4 runs (2 to 8 atoms): 12 to 21 s each on 4 vCPUs (AMD EPYC).", "ωB97X-D3(BJ) relaxations and vibrations, and single points in four functionals, in PySCF, 3 runs (2 to 6 atoms): 10 to 55 s each on 4 vCPUs (AMD EPYC).", "ωB97X-D3(BJ) relaxations and vibrations, and single points in four functionals, in PySCF (8 atoms): 130 s on 8 vCPUs (AMD EPYC).", "search for a reaction's path, with the learned potential OrbMol-v2 (10 atoms): 240 s on 16 vCPUs (AMD EPYC).", "ωB97X-D3(BJ) single points along a path, in PySCF (10 atoms): 124 s on 8 vCPUs (Intel Xeon).", "ωB97X-D3(BJ) relaxation of a complex, its vibrations, and single points in four functionals, in PySCF (10 atoms): 184 s on 8 vCPUs (AMD EPYC).", "CCSD(T) in a triple-zeta basis, and MP2 in that and a quadruple-zeta one, in PySCF, 3 runs (2 to 6 atoms): 4 to 43 s each on 4 vCPUs (AMD EPYC).", "CCSD(T) in a triple-zeta basis, and MP2 in that and a quadruple-zeta one, in PySCF (8 atoms): 203 s on 8 vCPUs (AMD EPYC)."]}